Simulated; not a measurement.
{"formula": "BiAlGeO5", "space_group": "Pbam", "property": "elastic stiffness", "method": {"name": "r²SCAN, from the stresses under strains of about 1% with the atoms relaxed, at 0 K", "program": "dft", "known_error": "In our tests of r²SCAN on semiconductors and insulators without moments, the bulk modulus was typically 6% from the measured one (167 crystals), and the shear modulus 4%, mostly too high (57)."}, "notes": ["The constants are the independent ones, in Voigt's notation, with x along a and y in the plane of a and b.", "The first three moduli are a polycrystal's, as Hill's means of Reuss's and Voigt's bounds, and they give the sound speeds and the Debye temperature. The hydrostatic bulk modulus is a single crystal's, in the limit of zero pressure. The minimum conductivity is Cahill's estimate of what vibrations alone would carry in the same solid fully disordered, at high temperature, and isn't the crystal's.", "An elastically stable crystal can still have unstable vibrations.", "The values leave out spin–orbit coupling.", "The remaining notes are on the crystal's structure and ground state.", "With spin–orbit coupling a gap in r²SCAN is usually too narrow, so it needn't be nearer the real one than the gap without."], "values": {"bulk_modulus_GPa": 178, "shear_modulus_GPa": 92.1, "young_modulus_GPa": 236, "poisson_ratio": 0.28, "elastically_stable": true, "elastic_constants_GPa": {"C11": 246, "C12": 119, "C13": 104, "C22": 333, "C23": 137, "C33": 324, "C44": 76.5, "C55": 101, "C66": 107}, "density_g_per_cm3": 7.19, "hydrostatic_bulk_modulus_GPa": 175, "bulk_modulus_bounds_GPa": [175, 180], "shear_modulus_bounds_GPa": [91.1, 93.1], "universal_anisotropy_index": 0.14, "bulk_over_shear_modulus": 1.93, "young_moduli_along_x_y_z_GPa": [192, 248, 253], "linear_compressibilities_along_x_y_z_per_TPa": [2.71, 1.36, 1.64], "longitudinal_sound_speed_km_per_s": 6.47, "transverse_sound_speed_km_per_s": 3.58, "mean_sound_speed_km_per_s": 3.99, "debye_temperature_K": 530, "minimum_lattice_thermal_conductivity_W_per_m_K": 1.5}, "structure": {"cell": {"a": 7.456, "b": 8.382, "c": 5.747}, "sites": [["Bi", "4g", 0.1598, 0.3296, 0], ["Al", "4e", 0, 0, 0.2556], ["Ge", "4h", 0.121, 0.6425, 0.5], ["O", "4f", 0, 0.5, 0.2965], ["O", "4g", 0.1542, 0.0502, 0], ["O", "4h", 0.1527, 0.0744, 0.5], ["O", "8i", 0.1123, 0.7922, 0.2651]], "relaxed_in": "r²SCAN", "starting_structure": "a guess, made by putting other elements into another crystal's structure, and relaxing or resizing it with learned potentials"}, "ground_state": {"method": "r²SCAN", "program": "dft", "energy_above_hull_meV_per_atom": 13, "magnetic_order": "none"}, "notes_on_the_results": {"notes": ["The remaining notes are on the crystal's structure and ground state.", "Without spin–orbit coupling, a wide gap in r²SCAN of an oxide of Bi is typically within about 10% of the measured edge of absorption."]}, "run_times": {"this_property": ["r²SCAN relaxation in a fixed cell for the elastic constants, 7 runs (32 atoms, 54 k-points): from 13 s (2 steps) to 28 s (7 steps) on 16 vCPUs (AMD EPYC), summing to 2.8 min."]}}